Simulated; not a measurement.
{"formula": "Mo8Mn", "space_group": "I4/mmm", "property": "magnetocrystalline anisotropy and orbital moments", "method": {"name": "r²SCAN with spin–orbit coupling, in the projected form, by second variation, summed by tetrahedra", "program": "dft", "known_error": "On 20 ferromagnetic metals in our tests, given their measured structures and orders, it had the measured easy direction for 16 and the anisotropy constant within a factor of two for 10, but another order can reverse its sign. r²SCAN has no unique form for spins that can tilt. On 60 random magnets with small cells, in the DFT code but with smearing, older PAW data and coarser k-meshes, the spin–orbit part in its multicollinear form, which we trust less, differed from the projected form's by a median of 21%, and had the other sign for 6. In the projected form, second variation came within 10% of self-consistent runs for 56 of the 58 of those that had both."}, "notes": ["The anisotropy is for 0 K, and includes the dipolar energy. We haven't tested the orbital moments against measurements.", "An element's sites are numbered as they come in the structure.", "The remaining notes are on the crystal's structure and ground state.", "r²SCAN can give a metal moments that are too large, or that the real one lacks, and can choose the wrong order."], "values": {"anisotropy_constant_MJ_per_m3": -0.28, "anisotropy_energy_meV_per_magnetic_atom": -0.24, "easy_plane_at_right_angles_to": "c", "direction_is_clear_of_the_k_point_error": true, "orbital_moments_μB": {"spins along c": {"Mo1": 0.001, "Mo2": -0.001, "Mn": 0.029}, "spins along a": {"Mo1": 0.003, "Mo2": -0.003, "Mn": 0.026}}}, "structure": {"cell": {"a": 9.4, "c": 3.142}, "sites": [["Mo", "8h", 0.3324, 0.3324, 0], ["Mo", "8i", 0.3304, 0, 0], ["Mn", "2a", 0, 0, 0]], "relaxed_in": "r²SCAN", "starting_structure": "a guess, made by putting other elements into a known structure and scaling its cell"}, "ground_state": {"method": "r²SCAN", "program": "dft", "energy_above_hull_meV_per_atom": 47, "magnetic_order": "antiferromagnetic"}, "notes_on_the_results": {"notes": ["In the calculated order, spins are parallel out to 6.28 Å, and opposed in all of the Mn–Mn pairs at 6.83 Å and in all at 8.15 Å. The real crystal's pattern can be another.", "Spin–orbit coupling is added to the collinear state by second variation. In r²SCAN the spin moments within atomic spheres are Mo1 ±0.28, Mo2 ±0.17, Mn ±3.34 μB.", "The spins lie in the plane at right angles to c. Along c they cost 0.244 meV per magnetic atom more, so K = −0.282 MJ/m³, to within about 0.020 from the k-points and how they are summed.", "In meV per magnetic atom, the energy along a less that along c is made of −0.299 from spin–orbit coupling in second variation with smearing, +0.003 from removing the smearing and +0.052 from the dipolar fields between the atoms (without a sample's shape). Half the change in each element's spin–orbit energy is Mo −0.351, Mn +0.045. That splits what two elements cause together equally between them, and would add up to the first part if second order were exact.", "Orbital moments are means over a site's atoms, projected on orthogonalised (Löwdin) atomic orbitals, in second variation, and positive where parallel to the atom's spin.", "The dipolar part is summed over the spin density of the run without spin–orbit coupling. It leaves out each atom's field on itself, taking an atom to be all the points that lie nearest to it. With touching spheres as the atoms, it would be +0.051 meV per magnetic atom, in place of +0.052.", "In its projected form, r²SCAN sees the spin density only along the direction that is being tested, so a tilt of the spins away from that direction has no exchange field.", "The finest k-mesh has 1,296 points. The directions' energies are summed on it by tetrahedra, which have no smearing but converge more slowly with the k-mesh. The density, the spin and orbital moments and the elements' shares have a Gaussian smearing of 0.1 eV. The PAW data and the cutoff, of 528 eV, are the defaults of the DFT code."]}, "run_times": {"this_property": ["r²SCAN single point (18 atoms, 162 k-points, spin-polarised): 14 s on 8 vCPUs (Intel Xeon).", "NumPy and SciPy, dipolar sum over the spin density: 4 s on 8 vCPUs (Intel Xeon).", "r²SCAN single point with force-theorem magnetic anisotropy, continued from the converged state (18 atoms, 162 k-points, 1,296-point k-mesh for the non-self-consistent bands, spin-polarised): 4.2 min on 8 vCPUs (Intel Xeon).", "Together these used 36 vCPU-minutes."]}}